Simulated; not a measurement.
{"series": "Adsorption of ethyl compounds, EtX, on α-cristobalite SiO₂(101) with 4.9 F per nm², beyond DFT", "what_changes": "the head group X", "about": "These values are gathered from the members' own records, and the series may have further members that aren't given here. A pair of members is compared in the methods that have both. The methods disagree on it if two put it in opposite orders, each by more than any stated margin, and it's otherwise too close to tell if one is within that margin. Signs are counted likewise. A percentage is null where the mean size is within the margin. Agreement between methods doesn't show that they're right.", "quantities": [{"quantity": "adsorption energy, in eV", "methods_and_checks": ["Plane-wave PAW DFT, with one adsorbate in a periodic slab's cell. A learned potential proposed the poses, r²SCAN+rVV10 relaxed the best, and the other functionals took its lowest structure, which they relaxed again on metals and left as it was elsewhere, so another form may be lower in them. Each value is for the lowest structure found in which the adsorbate stays whole, counted from the clean slab and the free adsorbate, and is negative for binding. A member that reacted in every start, or in effect in its lowest structure, is missing. Reactions weren't searched for and no barrier was calculated, so a member with no remark on a lower product may be only metastable too. Members can also differ in their cell, as each one's coverage shows, and unlike surfaces in their slab's thickness and in how fully they're ended. The methods beyond DFT are single points on r²SCAN+rVV10's structures. The RPA takes the whole slab and PBEsol's orbitals, and rSE adds renormalised single excitations. A CCSD(T)-corrected value is RPA+rSE's on the slab, or failing that r²SCAN+rVV10's, plus CCSD(T)'s difference from it on a capped cluster."], "members": [{"member": "EtOH", "note": "0.6 per nm²; hydrogen-bonded; in r²SCAN+rVV10 its class is unchecked against measurements; in CCSD(T) its class is unchecked against measurements", "CCSD(T)-corrected": -0.42, "RPA+rSE": -0.46, "RPA": -0.35, "r²SCAN+rVV10": -0.49, "rev-vdW-DF2": -0.4, "RPBE-D3": -0.37, "HSE06-D3": -0.43, "ωB97M-V": -0.5}, {"member": "EtSH", "note": "0.6 per nm²; no bond to the surface; in r²SCAN+rVV10 its class is unchecked against measurements; in CCSD(T) its class is unchecked against measurements", "CCSD(T)-corrected": -0.31, "RPA+rSE": -0.34, "RPA": -0.25, "r²SCAN+rVV10": -0.38, "rev-vdW-DF2": -0.32, "RPBE-D3": -0.33, "HSE06-D3": -0.4, "ωB97M-V": -0.39}], "agreement": {"margin": 0.05, "all methods": {"on_each_member's_sign": {"agree": 2, "disagree": 0}, "on_each_pair's_order": {"agree": 0, "disagree": 0, "too_close_to_tell": 1}}, "RPA+rSE against CCSD(T)-corrected": {"on_each_member's_sign": {"agree": 2, "disagree": 0}, "on_each_pair's_order": {"agree": 1, "disagree": 0}, "mean_difference": -0.035, "mean_absolute_difference_as_percent_of_the_mean_size": 9.6, "mean_absolute_difference_in_changes_between_members_as_percent_of_their_mean_size": 9.1}, "RPA against CCSD(T)-corrected": {"on_each_member's_sign": {"agree": 2, "disagree": 0}, "on_each_pair's_order": {"agree": 1, "disagree": 0}, "mean_difference": 0.065, "mean_absolute_difference_as_percent_of_the_mean_size": 17.8, "mean_absolute_difference_in_changes_between_members_as_percent_of_their_mean_size": 9.1}, "r²SCAN+rVV10 against CCSD(T)-corrected": {"on_each_member's_sign": {"agree": 2, "disagree": 0}, "on_each_pair's_order": {"agree": 1, "disagree": 0}, "mean_difference": -0.07, "mean_absolute_difference_as_percent_of_the_mean_size": 19.2, "mean_absolute_difference_in_changes_between_members_as_percent_of_their_mean_size": 0.0}, "rev-vdW-DF2 against CCSD(T)-corrected": {"on_each_member's_sign": {"agree": 2, "disagree": 0}, "on_each_pair's_order": {"agree": 1, "disagree": 0}, "mean_difference": 0.005, "mean_absolute_difference_as_percent_of_the_mean_size": 4.1, "mean_absolute_difference_in_changes_between_members_as_percent_of_their_mean_size": 27.3}, "RPBE-D3 against CCSD(T)-corrected": {"on_each_member's_sign": {"agree": 2, "disagree": 0}, "on_each_pair's_order": {"agree": 0, "disagree": 0, "too_close_to_tell": 1}, "mean_difference": 0.015, "mean_absolute_difference_as_percent_of_the_mean_size": 9.6, "mean_absolute_difference_in_changes_between_members_as_percent_of_their_mean_size": 63.6}, "HSE06-D3 against CCSD(T)-corrected": {"on_each_member's_sign": {"agree": 2, "disagree": 0}, "on_each_pair's_order": {"agree": 0, "disagree": 0, "too_close_to_tell": 1}, "mean_difference": -0.05, "mean_absolute_difference_as_percent_of_the_mean_size": 13.7, "mean_absolute_difference_in_changes_between_members_as_percent_of_their_mean_size": 72.7}, "ωB97M-V against CCSD(T)-corrected": {"on_each_member's_sign": {"agree": 2, "disagree": 0}, "on_each_pair's_order": {"agree": 1, "disagree": 0}, "mean_difference": -0.08, "mean_absolute_difference_as_percent_of_the_mean_size": 21.9, "mean_absolute_difference_in_changes_between_members_as_percent_of_their_mean_size": 0.0}}}]}